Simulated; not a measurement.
{"material": "Pm-3m SrTl(110) on P6₃mc InN(11-20)", "family": "metals on semiconductors and insulators", "design": {"substrate": "InN", "film": "SrTl", "fit": 1}, "method": "One abrupt interface between two stoichiometric slabs in vacuum, at 0 K, with the film strained to the substrate. Indices are on the axes of each space group's standard setting. Each crystal was relaxed beforehand in r²SCAN+rVV10 in VASP. The learned potential PET-MAD ranked its faces and endings, and with D3 chose the arrangement, and but for magnetic metals and some other magnets set the film's thinning and inner displacements and each slab's far face, which DFT holds as they are. r²SCAN+rVV10 in our DFT code (PAW, 480 eV, dipole correction) relaxed up to 6 Å on each side of the interface, and the same atoms of each slab alone, for up to three pairs of endings. The values are those of the pair with the highest work of separation less the cost of its two cuts, which is the potential's less what the bare slabs gain in DFT. Band edges are those of the unstrained bulk crystals in HSE06, plus any spin–orbit shift from r²SCAN in VASP, lined up by the atoms' potentials in each slab's middle, and followed to the interface along any field there.", "check_against_measurements": {"summary": "The barriers were compared with published measurements on 249 pairs, whatever face was measured and with a pair's two barriers related by its measured gap, and were 0.45 eV off for electrons and 0.53 for holes (root mean square), with the largest misses on wide gaps. Their differences between two substrates under one metal beat predicting none, though for electrons only narrowly without the gaps of over 5 eV, but those between two metals on one substrate didn't: they were 0.44 eV off against 0.38, though 70% of those measured at 0.2 eV or more had the right sign. The works were compared with those of 62 pairs, mostly from liquid drops on ceramics or glass and then raised by 28% (the median by which the solid metals' calculated surface energies exceed their liquids' measured surface tensions), and were 0.76 J/m² too high on average, most of all on nitrides, SiC and diamond, and their differences were worse than predicting none (1.04 against 0.54 J/m²). The dipole is unchecked. Where two metals' barriers were calculated to differ by 0.65 eV or more, the measured difference was typically a third of that, so a ranking of metals is the calculation's, and may not hold in real contacts. The 25 electron barriers that were calculated at 0.6 eV or less, with 1.5 eV or more for holes, were 0.5 eV too low on average. About a fifth of the library was added after this comparison: most of its magnets, ordered alloys and semimetals, every crystal of over 24 atoms, and those with Pr, Nd or a noble gas. Eleven electron barriers with those metals, seven of them Cr's, were then 0.77 eV off, or 0.43 without Cr on BN, which was 2.2 eV too low. Three more were stopped unfinished.", "properties": {"electron barrier": {"bar": "missed, with an error in a change of substrate of 0.63 eV, against a bar of 0.40 and 1.31 for predicting no change", "least_change_taken_as_resolved": "0.65 eV"}, "hole barrier": {"bar": "missed, with an error in a change of substrate of 0.80 eV, against a bar of 0.40 and 1.71 for predicting no change", "least_change_taken_as_resolved": "0.8 eV"}}, "failed": {"a barrier's change between two metals on one substrate": "an error of 0.44 eV, against a bar of 0.40 and 0.38 for predicting no change", "work of separation": "an error in a change of 1.04 J/m², against a bar of 0.45 and 0.54 for predicting no change"}}, "known_limit": "Against measurements of liquid metals on crystals with a gap, this method's works of separation did worse than predicting no change. They are those of ideal, clean faces, and can be many times the measured ones, above all on diamond, SiC and nitrides.", "warnings": ["Nothing tests how far the two crystals would react in time, or whether this interface could be grown. Other faces, endings or oxygen contents can give very different values."], "caution": "Some of these results are doubtful; see the notes after them.", "substrate": {"formula": "InN", "space_group": "P6_3mc", "lattice_lengths_A": [3.54, 3.54, 5.723], "face": "(11-20)", "cells_in_the_ending": 1, "outer_planes_before_relaxing": "In₂N₂, In₂N₂ at 1.8 Å", "on_the_relaxed_bare_face": "each element's outermost atom lies at a depth of 0.0 Å for N and 0.2 Å for In", "hse06_gap_eV": 0.68, "r2scan_rvv10_gap_without_spin_orbit_coupling_eV": 0.04, "spin_orbit_coupling_included": true, "bare_ionisation_energy_eV": 5.95, "bare_electron_affinity_eV": 5.27}, "film": {"formula": "SrTl", "space_group": "Pm-3m", "lattice_lengths_A": [4.033, 4.033, 4.033], "face": "(110)", "cells_in_the_ending": 1, "outer_planes_before_relaxing": "SrTl, SrTl at 2.9 Å", "on_the_relaxed_bare_face": "each element's outermost atom lies at a depth of 0.0 Å for Sr and 0.2 Å for Tl", "note": "The lattice lengths are the unstrained crystal's, and the bare levels the strained film's.", "bare_work_function_eV": 3.17}, "fit": "3 cells of SrTl(110) on 2 of InN(11-20), with [1-10] along [0001], in 70.2 Å² and 134 atoms; the film is strained by +1.4% and +0.3% in the plane and −0.4% along its normal", "values": {"electron_barrier_eV": -0.64, "hole_barrier_eV": 1.33, "work_of_separation_J_per_m2": 1.49, "shortest_distance_across_A": 2.41, "interface_dipole_eV": -1.45}, "standard_errors": {"electron_barrier_eV": 0.64, "hole_barrier_eV": 0.64, "interface_dipole_eV": 0.64}, "definitions": {"electron_barrier_eV": "The substrate's conduction edge less the Fermi level.", "hole_barrier_eV": "The Fermi level less the substrate's valence edge.", "work_of_separation_J_per_m2": "The energy to part the interface into two relaxed slabs, with the film still strained.", "shortest_distance_across_A": "The shortest distance between an atom of the substrate and one of the film.", "interface_dipole_eV": "How far joining raises the film's levels against the substrate's, from where a common vacuum level puts them.", "standard_errors": "Rough allowances for tied endings, a field in a slab, charge in r²SCAN's bands or a semimetal's gap on the k-mesh. They aren't statistical, and leave out the method's own error."}, "search": ["the learned potential PET-MAD, with D3's dispersion, relaxed 32 placings, and has a work of separation of 1.45 J/m² for this one", "InN ends, before relaxing and in one cell of its face, in In₂N₂, In₂N₂ at 1.8 Å", "SrTl ends, before relaxing and in one cell of its face, in SrTl, SrTl at 2.9 Å"], "other_endings": [], "bonding": "shortest distance across 2.41 Å (Sr–N, the film's atom first); contacts within 1.17 times their covalent radii and 0.7 Å of both atoms' shortest: Sr–N 7.1 per nm² at 2.41–2.99 Å, Tl–N 1.4 per nm² at 2.42 Å, Tl–In 2.8 per nm² at 2.93–3.21 Å, Sr–In 2.8 per nm² at 2.94–3.02 Å", "structure": {"cell_A": [[5.723, 0.0, 0.0], [0.0, 12.264, 0.0], [0.0, 0.0, 50.4]], "symbols": "In In N N In In N N In In N N In In N N In In N N In In N N In In N N In In N N In In N N In In N N In In N N In In N N In In N N In In N N In In N N In In N N In In N N In In N N In In N N In In N N In In N N In In N N In In N N In In N N In In N N In In N N Sr Tl Sr Tl Sr Tl Sr Tl Sr Tl Sr Tl Sr Tl Sr Tl Sr Tl Sr Tl Sr Tl Sr Tl Sr Tl Sr Tl Sr Tl", "substrate_atoms": 104, "positions_from_the_learned_potential_A": [[5.6, 3.88, 7.91], [2.74, 2.25, 7.9], [3.57, 4.13, 7.66], [0.71, 2.0, 7.65], [0.01, 0.99, 9.41], [2.87, 5.14, 9.41], [3.57, 1.03, 9.45], [0.71, 5.1, 9.45], [0.0, 4.08, 11.24], [2.87, 2.05, 11.24], [3.56, 4.1, 11.21], [0.7, 2.03, 11.21], [0.01, 1.02, 12.99], [2.87, 5.11, 12.99], [3.57, 1.02, 12.99], [0.7, 5.11, 12.99], [0.01, 4.09, 14.76], [2.87, 2.04, 14.76], [3.57, 4.09, 14.76], [0.7, 2.04, 14.76], [0.01, 1.02, 16.53], [2.87, 5.11, 16.53], [3.57, 1.02, 16.53], [0.7, 5.11, 16.53], [0.01, 4.09, 18.3], [2.87, 2.04, 18.3], [3.57, 4.09, 18.3], [0.7, 2.04, 18.3], [0.01, 1.02, 20.07], [2.87, 5.11, 20.07], [3.57, 1.02, 20.07], [0.7, 5.11, 20.07], [0.01, 4.09, 21.84], [2.87, 2.04, 21.84], [3.57, 4.09, 21.84], [0.7, 2.04, 21.84], [0.01, 1.02, 23.61], [2.87, 5.11, 23.61], [3.57, 1.02, 23.61], [0.7, 5.11, 23.61], [0.0, 4.02, 25.29], [2.86, 2.0, 25.4], [3.57, 4.04, 25.37], [0.69, 1.99, 25.42], [5.68, 1.08, 27.22], [2.93, 5.09, 27.13], [3.49, 1.05, 27.28], [0.77, 5.1, 26.96], [0.11, 4.26, 28.76], [2.69, 2.13, 29.03], [3.62, 4.14, 29.0], [0.48, 2.09, 29.1], [5.6, 10.01, 7.91], [2.74, 8.38, 7.9], [3.57, 10.26, 7.66], [0.71, 8.13, 7.65], [0.01, 7.13, 9.41], [2.87, 11.27, 9.41], [3.57, 7.16, 9.45], [0.71, 11.23, 9.45], [0.0, 10.21, 11.24], [2.87, 8.19, 11.24], [3.56, 10.23, 11.21], [0.7, 8.16, 11.21], [0.01, 7.15, 12.99], [2.87, 11.24, 12.99], [3.57, 7.15, 12.99], [0.7, 11.24, 12.99], [0.01, 10.22, 14.76], [2.87, 8.18, 14.76], [3.57, 10.22, 14.76], [0.7, 8.18, 14.76], [0.01, 7.15, 16.53], [2.87, 11.24, 16.53], [3.57, 7.15, 16.53], [0.7, 11.24, 16.53], [0.01, 10.22, 18.3], [2.87, 8.18, 18.3], [3.57, 10.22, 18.3], [0.7, 8.18, 18.3], [0.01, 7.15, 20.07], [2.87, 11.24, 20.07], [3.57, 7.15, 20.07], [0.7, 11.24, 20.07], [0.01, 10.22, 21.84], [2.87, 8.18, 21.84], [3.57, 10.22, 21.84], [0.7, 8.18, 21.84], [0.01, 7.15, 23.61], [2.87, 11.24, 23.61], [3.57, 7.15, 23.61], [0.7, 11.24, 23.61], [0.0, 10.26, 25.36], [2.88, 8.2, 25.36], [3.55, 10.26, 25.43], [0.71, 8.23, 25.33], [0.02, 7.1, 27.01], [2.89, 11.23, 27.25], [3.58, 7.14, 27.12], [0.7, 11.28, 27.18], [0.1, 9.95, 28.75], [2.88, 8.04, 28.97], [3.66, 10.18, 29.03], [0.72, 7.95, 28.81], [5.4, 11.53, 42.75], [2.54, 1.31, 42.52], [2.53, 11.53, 39.75], [5.4, 1.31, 39.94], [5.4, 11.54, 36.96], [2.54, 1.31, 36.96], [2.55, 11.44, 34.22], [5.39, 1.16, 34.0], [5.14, 0.09, 30.45], [2.45, 1.28, 31.83], [5.4, 3.35, 42.75], [2.54, 5.4, 42.52], [2.53, 3.36, 39.75], [5.4, 5.4, 39.94], [5.4, 3.36, 36.96], [2.54, 5.4, 36.96], [2.47, 3.43, 34.25], [5.36, 5.47, 34.24], [5.11, 3.39, 31.47], [2.4, 5.38, 30.64], [5.4, 7.44, 42.75], [2.54, 9.49, 42.52], [2.53, 7.44, 39.75], [5.4, 9.49, 39.94], [5.4, 7.45, 36.96], [2.54, 9.49, 36.96], [2.57, 7.43, 33.91], [5.41, 9.48, 34.14], [5.58, 7.48, 31.02], [2.18, 10.4, 31.06]], "relaxed_positions_A": [[5.6, 3.88, 7.91], [2.74, 2.25, 7.9], [3.57, 4.13, 7.66], [0.71, 2.0, 7.65], [0.01, 0.99, 9.41], [2.87, 5.14, 9.41], [3.57, 1.03, 9.45], [0.71, 5.1, 9.45], [0.0, 4.08, 11.24], [2.87, 2.05, 11.24], [3.56, 4.1, 11.21], [0.7, 2.03, 11.21], [0.01, 1.02, 12.99], [2.87, 5.11, 12.99], [3.57, 1.02, 12.99], [0.7, 5.11, 12.99], [0.01, 4.09, 14.76], [2.87, 2.04, 14.76], [3.57, 4.09, 14.76], [0.7, 2.04, 14.76], [0.01, 1.02, 16.53], [2.87, 5.11, 16.53], [3.57, 1.02, 16.53], [0.7, 5.11, 16.53], [0.01, 4.09, 18.3], [2.87, 2.04, 18.3], [3.57, 4.09, 18.3], [0.7, 2.04, 18.3], [0.01, 1.02, 20.07], [2.87, 5.11, 20.07], [3.57, 1.02, 20.07], [0.7, 5.11, 20.07], [0.01, 4.09, 21.84], [2.87, 2.04, 21.84], [3.57, 4.09, 21.84], [0.7, 2.04, 21.84], [0.01, 1.02, 23.61], [2.87, 5.11, 23.61], [3.57, 1.02, 23.61], [0.7, 5.11, 23.61], [0.01, 4.02, 25.3], [2.87, 1.99, 25.42], [3.57, 4.04, 25.36], [0.7, 1.99, 25.41], [5.7, 1.1, 27.23], [2.94, 5.09, 27.13], [3.51, 1.04, 27.29], [0.78, 5.1, 26.96], [0.1, 4.27, 28.76], [2.71, 2.13, 29.04], [3.62, 4.14, 29.0], [0.5, 2.11, 29.1], [5.6, 10.01, 7.91], [2.74, 8.38, 7.9], [3.57, 10.26, 7.66], [0.71, 8.13, 7.65], [0.01, 7.13, 9.41], [2.87, 11.27, 9.41], [3.57, 7.16, 9.45], [0.71, 11.23, 9.45], [0.0, 10.21, 11.24], [2.87, 8.19, 11.24], [3.56, 10.23, 11.21], [0.7, 8.16, 11.21], [0.01, 7.15, 12.99], [2.87, 11.24, 12.99], [3.57, 7.15, 12.99], [0.7, 11.24, 12.99], [0.01, 10.22, 14.76], [2.87, 8.18, 14.76], [3.57, 10.22, 14.76], [0.7, 8.18, 14.76], [0.01, 7.15, 16.53], [2.87, 11.24, 16.53], [3.57, 7.15, 16.53], [0.7, 11.24, 16.53], [0.01, 10.22, 18.3], [2.87, 8.18, 18.3], [3.57, 10.22, 18.3], [0.7, 8.18, 18.3], [0.01, 7.15, 20.07], [2.87, 11.24, 20.07], [3.57, 7.15, 20.07], [0.7, 11.24, 20.07], [0.01, 10.22, 21.84], [2.87, 8.18, 21.84], [3.57, 10.22, 21.84], [0.7, 8.18, 21.84], [0.01, 7.15, 23.61], [2.87, 11.24, 23.61], [3.57, 7.15, 23.61], [0.7, 11.24, 23.61], [0.0, 10.26, 25.38], [2.88, 8.21, 25.37], [3.56, 10.26, 25.42], [0.72, 8.23, 25.33], [0.03, 7.11, 27.01], [2.89, 11.22, 27.27], [3.59, 7.13, 27.1], [0.71, 11.29, 27.18], [0.11, 9.94, 28.74], [2.89, 8.01, 28.97], [3.66, 10.15, 29.02], [0.74, 7.96, 28.8], [5.33, 11.54, 42.73], [2.47, 1.32, 42.5], [2.47, 11.54, 39.74], [5.33, 1.32, 39.92], [5.33, 11.54, 36.95], [2.47, 1.32, 36.95], [2.47, 11.42, 34.21], [5.3, 1.17, 34.03], [5.12, 0.08, 30.43], [2.41, 1.26, 31.81], [5.33, 3.36, 42.73], [2.47, 5.41, 42.5], [2.47, 3.36, 39.74], [5.33, 5.41, 39.92], [5.33, 3.37, 36.95], [2.47, 5.41, 36.95], [2.43, 3.45, 34.22], [5.33, 5.48, 34.2], [5.12, 3.37, 31.46], [2.42, 5.37, 30.71], [5.33, 7.45, 42.73], [2.47, 9.49, 42.5], [2.47, 7.45, 39.74], [5.33, 9.5, 39.92], [5.33, 7.45, 36.95], [2.47, 9.5, 36.95], [2.52, 7.43, 33.86], [5.32, 9.47, 34.12], [5.57, 7.51, 31.0], [2.25, 10.38, 31.1]], "largest_force_eV_per_A": 0.019}, "notes_on_the_results": {"warnings": ["r²SCAN all but closes InN's gap, so its edges are less sure.", "The Fermi level has reached r²SCAN's own conduction band, whose carriers hold it back, so the barriers are less sure. The edges are read just behind the relaxed atoms.", "A negative barrier's size isn't reliable, since the edges were corrected after the charge had settled, and the k-mesh misses the band's extremum. It means that there is little or no barrier, and that the other is about the gap."]}, "run_times": ["structure search with the learned potential PET-MAD and D3 (134 atoms): 287 s on 16 vCPUs (AMD EPYC).", "r²SCAN+rVV10 potentials and edges of a bulk crystal in our DFT code (4 atoms): 4 s on 16 vCPUs (AMD EPYC).", "HSE06 band edges of a bulk crystal in our DFT code (4 atoms): 6 s on 16 vCPUs (AMD EPYC).", "r²SCAN+rVV10 relaxation of a slab in our DFT code, 3 runs (30 to 134 atoms): 38 to 413 s each on 16 vCPUs (Intel Xeon).", "r²SCAN+rVV10 single point of a slab in our DFT code (134 atoms): 249 s on 60 vCPUs (AMD EPYC).", "r²SCAN+rVV10 single point of a slab in our DFT code, 2 runs (30 to 104 atoms): 71 to 137 s each on 16 vCPUs (Intel Xeon)."]}